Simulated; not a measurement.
{"property": "how strain changes a point defect's energies", "host": "SiGe ordered as zinc blende", "formula": "SiGe", "defect": "Tc on a site of Si", "symbol": "Tc_Si", "method": "Plane-wave PAW DFT, in a supercell of 256 sites with one k-point away from Γ, Gaussian smearing of 0.01 eV and no symmetry, at 0 K and without vibrations, dispersion or spin–orbit coupling. Each charge starts from its own lowest site, structure and spin, which a search of many sites, rebonded shapes and random moves had found in r²SCAN and HSE06, without strain. HSE06 relaxed the atoms to 0.005 eV/Å without strain, and to 0.01 at each strain of the series. DD-r²SCAN and r²SCAN each moved the atoms again, without strain. Each method has its own lattice and elastic constants, and its cutoff's middle is 390 eV in HSE06, 570 eV in DD-r²SCAN and 570 eV in r²SCAN. DD-r²SCAN is a dielectric-dependent global hybrid on r²SCAN, whose 7.7% of exact exchange is the inverse of r²SCAN's optical permittivity. G₀W₀ gives only the slope of the host's gap, on r²SCAN's orbitals and lattice and among 6×6×6 k-points. Each relaxed cell was searched for lower electronic states, with an open shell's net spin held. A strained one starts from the unstrained structure and magnetic order, so another form may come lower under strain. Dipoles come from the stress less the perfect supercell's, averaged over the defect's own symmetry. Charged formation energies have Kumagai and Oba's correction, with r²SCAN's static permittivity and its slope in the strain. Their dipoles take the band edge's own slope, in place of the program's estimated offset.", "known_error": "Against measurements, and as a share of their mean size, HSE06 missed the volumes of 12 dopants in Si, Ge, GaAs and diamond by 20% on average, the pressure shifts of 16 levels in Si, Ge, GaAs and InP by 19%, and the traceless dipoles of 6 defects in Si and diamond by 26%, with every clear sign right. Most of those levels' shifts are largely the band's own. No other host was checked, and so no oxide or nitride.", "definitions": "Strain and stress are positive in tension. The conventional cell's a lies along x and its b in the plane of x and y, and tensors are listed as xx, yy, zz, yz, xz and xy. The elastic dipole is minus the formation energy's slope in the strain, with the atoms' chemical potentials fixed. The relaxation volume is that energy's slope in the pressure, where 1 Å³ is 6.24 meV/GPa. It's the crystal's change of volume at a fixed number of sites. An atom's listed neighbours are only its nearest, and may leave out bonds that are over about a tenth longer. A charged defect's values depend on where its electrons go, and have the Fermi level tied to the valence band's top unless they name the conduction band. Where a strain splits either edge, dipoles and slopes take its mean, while the series takes the highest valence state and the lowest conduction one. Under biaxial strain the crystal is a film on the named plane with a free face, and under uniaxial stress a bar along the named direction with free sides, both by linear elasticity. Slopes are for the printed orientation under each equivalent plane or direction. The series takes at each sign the one that lowers the energy most, as if the defect could turn. Each charge is oriented and turned by itself, so the difference of two charges' printed slopes needn't be a level's.", "notes": [], "host_crystal": {"space_group": "F-43m", "a_b_c_Å": {"HSE06": [5.551, 5.551, 5.551], "DD-r²SCAN": [5.538, 5.538, 5.538], "r²SCAN": [5.547, 5.547, 5.547]}, "volume_per_atom_Å3": {"HSE06": 21.38, "DD-r²SCAN": 21.24, "r²SCAN": 21.33}, "bulk_modulus_GPa": {"HSE06": 85, "DD-r²SCAN": 87, "r²SCAN": 84}, "elastic_constants_in_HSE06_GPa": {"C11": 150, "C12": 53, "C44": 76}, "band_gap_eV": {"HSE06": 1.1, "DD-r²SCAN": 1.08, "r²SCAN": 0.77}, "gap_under_pressure_meV_per_GPa": {"HSE06": -17.6, "DD-r²SCAN": -16.5, "r²SCAN": -17.6, "G₀W₀": -11.4}, "dipole_to_add_per_unit_charge_for_the_conduction_band_in_HSE06_eV": [-1.5, -1.5, -1.5, 0.0, 0.0, 0.0]}, "states": [{"charge": 1, "net_spin_μB": 2, "structure_in_HSE06": {"point_group_within_0.04_Å": "-43m", "in_words": "One Tc has 4 Ge at 2.47 Å, and lies on a site of Si, which in the perfect crystal has 4 neighbours at a mean 2.40 Å. The largest moments, in μB, are 2.00 on Tc.", "nearest_atoms_Å": ["Tc 0.00 0.00 0.00", "Ge 1.43 -1.43 -1.43", "Ge -1.43 1.43 -1.43", "Ge -1.43 -1.43 1.43", "Ge 1.43 1.43 1.43"]}, "Bader_charges_and_volumes_in_HSE06": "Tc +0.09 e and 23.8 Å³; the perfect host's Ge -0.29 e and 23.2 Å³; the perfect host's Si +0.29 e and 19.6 Å³", "elastic_dipole_eV": {"HSE06": [2.4, 2.4, 2.4, 0.0, 0.0, 0.0], "DD-r²SCAN": [2.6, 2.6, 2.6, 0.0, 0.0, 0.0], "r²SCAN": [2.5, 2.5, 2.5, 0.0, 0.0, 0.0]}, "relaxation_volume_Å3": {"HSE06": 4.6, "DD-r²SCAN": 4.7, "r²SCAN": 4.7}, "relaxation_volume_with_the_Fermi_level_at_the_conduction_band_Å3": {"HSE06": 1.8, "DD-r²SCAN": 2.1, "r²SCAN": 1.9}, "slopes_of_the_formation_energy": {"meV_per_%_of_biaxial_strain": {"(0 0 1), (0 1 0), (1 0 0)": {"HSE06": -31, "DD-r²SCAN": -33, "r²SCAN": -32}}, "meV_per_%_of_strain_under_uniaxial_stress": {"[1 1 0], [1 -1 0], [1 0 -1], [0 1 1], [0 1 -1], [1 0 1]": {"HSE06": -15, "DD-r²SCAN": -16, "r²SCAN": -15}}}}, {"charge": 0, "net_spin_μB": 1, "structure_in_HSE06": {"point_group_within_0.04_Å": "-42m", "in_words": "One Tc has 4 Ge at 2.43 Å, and lies on a site of Si, which in the perfect crystal has 4 neighbours at a mean 2.40 Å. The largest moments, in μB, are 1.01 on Tc.", "nearest_atoms_Å": ["Tc 0.00 0.00 0.00", "Ge 1.40 -1.40 -1.40", "Ge -1.40 1.40 -1.40", "Ge -1.40 -1.40 1.40", "Ge 1.40 1.40 1.40"]}, "Bader_charges_and_volumes_in_HSE06": "Tc +0.01 e and 23.2 Å³", "elastic_dipole_eV": {"HSE06": [1.0, 2.1, 1.0, 0.0, 0.0, 0.0], "DD-r²SCAN": [1.1, 2.3, 1.1, 0.0, 0.0, 0.0], "r²SCAN": [1.0, 2.2, 1.0, 0.0, 0.0, 0.0]}, "relaxation_volume_Å3": {"HSE06": 2.6, "DD-r²SCAN": 2.8, "r²SCAN": 2.7}, "slopes_of_the_formation_energy": {"meV_per_%_of_biaxial_strain": {"(0 0 1), (1 0 0)": {"HSE06": -24, "DD-r²SCAN": -27, "r²SCAN": -25}, "(0 1 0)": {"HSE06": -5, "DD-r²SCAN": -5, "r²SCAN": -5}}, "meV_per_%_of_strain_under_uniaxial_stress": {"[1 1 0], [1 -1 0], [0 1 1], [0 1 -1]": {"HSE06": -12, "DD-r²SCAN": -13, "r²SCAN": -12}, "[1 0 -1], [1 0 1]": {"HSE06": -2, "DD-r²SCAN": -3, "r²SCAN": -2}}}}, {"charge": -1, "net_spin_μB": 0, "structure_in_HSE06": {"point_group_within_0.04_Å": "-43m", "in_words": "One Tc has 4 Ge at 2.39 Å, and lies on a site of Si, which in the perfect crystal has 4 neighbours at a mean 2.40 Å.", "nearest_atoms_Å": ["Tc 0.00 0.00 0.00", "Ge 1.38 -1.38 -1.38", "Ge -1.38 1.38 -1.38", "Ge -1.38 -1.38 1.38", "Ge 1.38 1.38 1.38"]}, "Bader_charges_and_volumes_in_HSE06": "Tc -0.05 e and 22.8 Å³", "elastic_dipole_eV": {"HSE06": [1.0, 1.0, 1.0, 0.0, 0.0, 0.0], "DD-r²SCAN": [1.1, 1.1, 1.1, 0.0, 0.0, 0.0], "r²SCAN": [0.9, 0.9, 0.9, 0.0, 0.0, 0.0]}, "relaxation_volume_Å3": {"HSE06": 1.9, "DD-r²SCAN": 2.0, "r²SCAN": 1.7}, "relaxation_volume_with_the_Fermi_level_at_the_conduction_band_Å3": {"HSE06": 4.7, "DD-r²SCAN": 4.6, "r²SCAN": 4.5}, "slopes_of_the_formation_energy": {"meV_per_%_of_biaxial_strain": {"(0 0 1), (0 1 0), (1 0 0)": {"HSE06": -13, "DD-r²SCAN": -14, "r²SCAN": -12}}, "meV_per_%_of_strain_under_uniaxial_stress": {"[1 1 0], [1 -1 0], [1 0 -1], [0 1 1], [0 1 -1], [1 0 1]": {"HSE06": -6, "DD-r²SCAN": -7, "r²SCAN": -6}}}}], "levels": [{"transition": "(+1/0)", "notes": ["In r²SCAN it lies outside the gap."], "above_the_valence_band_eV": {"HSE06": 0.04, "DD-r²SCAN": 0.07, "r²SCAN": -0.1}, "growth_of_its_distance_from_the_valence_band_meV_per_GPa": {"HSE06": -13, "DD-r²SCAN": -12, "r²SCAN": -12}, "growth_of_its_distance_from_the_conduction_band_meV_per_GPa": {"HSE06": -5, "DD-r²SCAN": -4, "r²SCAN": -5}}, {"transition": "(0/-1)", "above_the_valence_band_eV": {"HSE06": 0.43, "DD-r²SCAN": 0.4, "r²SCAN": 0.21}, "growth_of_its_distance_from_the_valence_band_meV_per_GPa": {"HSE06": -4, "DD-r²SCAN": -5, "r²SCAN": -6}, "growth_of_its_distance_from_the_conduction_band_meV_per_GPa": {"HSE06": -13, "DD-r²SCAN": -11, "r²SCAN": -11}}], "agreement_of_the_methods": "Each of the defect's volumes and slopes has 3 methods. Of the 14 that aren't close to zero, they agree on every sign, and their range is a median 10% of the largest size. They agree on the order of the charges' volumes.", "series_in_HSE06": {"hydrostatic_pressure": {"volume_change_%": [-1.5, 0.0, 1.5], "pressure_GPa": [1.32, 0.0, -1.23], "band_gap_eV": [1.074, 1.096, 1.118], "charge_+1": {"change_in_formation_energy_meV": [37, 0, -36], "the_same_at_the_conduction_band_meV": [14, 0, -14], "mean_distance_from_Tc_to_its_4_nearest_Ge_Å": [2.46, 2.472, 2.485]}, "charge_0": {"change_in_formation_energy_meV": [21, 0, -20], "mean_distance_from_Tc_to_its_4_nearest_Ge_Å": [2.417, 2.426, 2.436]}, "charge_-1": {"change_in_formation_energy_meV": [15, 0, -15], "mean_distance_from_Tc_to_its_4_nearest_Ge_Å": [2.382, 2.39, 2.399]}, "(+1/0)_above_the_valence_band_eV": [0.023, 0.039, 0.055], "(0/-1)_above_the_valence_band_eV": [0.421, 0.427, 0.432]}, "biaxial_strain_on_(0 0 1)_unless_another_is_named": {"strain_%": [-2.0, -1.0, 0.0, 1.0, 2.0], "stress_GPa": [-3.53, -1.71, 0.0, 1.6, 3.09], "volume_change_per_unit_strain": 1.29, "band_gap_eV": [0.855, 0.977, 1.096, 0.923, 0.755], "rise_of_the_valence_top_beyond_its_mean_slope_meV": [99, 47, 0, 88, 174], "what_spin–orbit_coupling_would_add_to_that_rise_meV": [1, 0, 0, -29, -40], "charge_+1": {"change_in_formation_energy_meV": [137, 73, 0, 52, 93], "the_same_at_the_conduction_band_meV": [-104, -46, 0, -121, -249], "mean_distance_from_Tc_to_its_4_nearest_Ge_Å": [2.454, 2.463, 2.472, 2.482, 2.492]}, "charge_0": {"plane": ["(0 1 0)", "(0 1 0)", null, "(0 0 1)", "(0 0 1)"], "change_in_formation_energy_meV": [-12, 0, 0, -28, -61], "mean_distance_from_Tc_to_its_4_nearest_Ge_Å": [2.411, 2.419, 2.426, 2.435, 2.443]}, "charge_-1": {"change_in_formation_energy_meV": [-85, -37, 0, -103, -207], "mean_distance_from_Tc_to_its_4_nearest_Ge_Å": [2.376, 2.383, 2.39, 2.398, 2.405]}, "(+1/0)_above_the_valence_band_eV": [-0.11, -0.034, 0.039, -0.041, -0.115], "notes": ["At -2%, -1%, +1% and +2%, (+1/0) lies in the valence band, so the charge +1 isn't stable in the gap there, though the supercell holds it."], "(0/-1)_above_the_valence_band_eV": [0.354, 0.39, 0.427, 0.352, 0.281]}, "uniaxial_stress_along_[1 1 0]_unless_another_is_named": {"strain_%": [-1.0, 0.0, 1.0], "stress_GPa": [-1.62, 0.0, 1.55], "volume_change_per_unit_strain": 0.62, "band_gap_eV": [0.991, 1.096, 1.006], "rise_of_the_valence_top_beyond_its_mean_slope_meV": [71, 0, 42], "what_spin–orbit_coupling_would_add_to_that_rise_meV": [-24, 0, -8], "charge_+1": {"change_in_formation_energy_meV": [82, 0, 23], "the_same_at_the_conduction_band_meV": [-23, 0, -67], "mean_distance_from_Tc_to_its_4_nearest_Ge_Å": [2.468, 2.472, 2.477]}, "charge_0": {"direction": ["[1 0 -1]", null, "[1 1 0]"], "change_in_formation_energy_meV": [-1, 0, -14], "mean_distance_from_Tc_to_its_4_nearest_Ge_Å": [2.423, 2.426, 2.431]}, "charge_-1": {"change_in_formation_energy_meV": [-67, 0, -49], "mean_distance_from_Tc_to_its_4_nearest_Ge_Å": [2.387, 2.39, 2.394]}, "(+1/0)_above_the_valence_band_eV": [-0.044, 0.039, 0.002], "notes": ["At -1%, (+1/0) lies in the valence band, so the charge +1 isn't stable in the gap there, though the supercell holds it."], "(0/-1)_above_the_valence_band_eV": [0.362, 0.427, 0.392]}}, "run_times": ["HSE06 relaxation and search for lower states of the perfect supercell, in the DFT code (256 atoms): 55 s on one H200.", "HSE06 relaxation and search for lower states, in the DFT code, 3 runs (256 atoms): 1,836 to 12,497 s each on 32 vCPUs (AMD EPYC, Intel Xeon).", "HSE06 relaxations and searches for lower states under strain of the perfect supercell, in the DFT code, 4 runs (256 atoms): 92 to 180 s each on one H200.", "HSE06 relaxations and searches for lower states under strain, in the DFT code, 3 runs (256 atoms): 657 to 1,309 s each on one H100.", "HSE06 relaxations and searches for lower states under strain of the perfect supercell, in the DFT code (256 atoms): 205 s on one H100.", "DD-r²SCAN relaxation and search for lower states of the perfect supercell, in the DFT code (256 atoms): 102 s on one H200.", "DD-r²SCAN relaxation and search for lower states, in the DFT code, 3 runs (256 atoms): 127 to 241 s each on one H100.", "r²SCAN relaxation and search for lower states of the perfect supercell, in the DFT code (256 atoms): 176 s on 32 vCPUs (AMD EPYC).", "r²SCAN relaxation and search for lower states, in the DFT code, 3 runs (256 atoms): 512 to 814 s each on 32 vCPUs (AMD EPYC, Intel Xeon)."]}